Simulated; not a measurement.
{"formula": "Ta10Ga6N", "space_group": "P-31m", "property": "plasma frequency and Fermi velocity", "method": {"name": "r²SCAN", "program": "The DFT code and BoltzTraP2 26.3.1", "known_error": "In our tests on 28 metals, its plasma frequencies missed the measured ones by 13% in the median and were mostly too high, most of all in the magnets Fe and FeSn, at 1.7 and 2.6 times the measured."}, "notes": ["BoltzTraP2 interpolated the bands from 256 irreducible k-points. The sums over the Fermi surface are at 300 K, without spin–orbit coupling. The plasma frequency is Drude's, unscreened. All electrons are taken to have one mean free path λ, which isn't calculated. Correlations that make electrons heavier are left out."], "values": {"plasma_frequency_eV": 2.89, "rms_fermi_velocity_1e5_m_per_s": 4.03, "resistivity_times_mean_free_path_1e-16_ohm_m2": 26.0, "lowest_plasma_frequency_eV": 1.91, "highest_plasma_frequency_eV": 4.22, "resistivity_times_mean_free_path_along_best_axis_1e-16_ohm_m2": 13.0, "resistivity_times_mean_free_path_along_worst_axis_1e-16_ohm_m2": 52.4}, "structure": {"cell": {"a": 7.675, "c": 5.238}, "sites": [["Ta", "2c", "1/3", "2/3", 0], ["Ta", "2d", "1/3", "2/3", 0.5], ["Ta", "6k", 0.2348, 0, 0.249], ["Ga", "6k", 0.4025, 0, 0.7455], ["N", "1a", 0, 0, 0]], "relaxed_in": "r²SCAN", "starting_structure": "a guess, made by putting other elements into another crystal's structure, and relaxing or resizing it with learned potentials"}, "ground_state": {"method": "r²SCAN", "program": "dft", "energy_above_hull_meV_per_atom": 0, "magnetic_order": "none"}, "notes_on_the_results": {"notes": ["The plasma frequency is 1.91 eV in the ab plane and 4.22 along c, with a root mean square of 2.89. On their own k-mesh, these sums have 0.31 states per eV and atom at the Fermi level.", "The resistivity times λ is 52.4 × 10⁻¹⁶ Ω m² in the ab plane and 13.0 along c, with a harmonic mean of 26.0."]}, "run_times": {"this_property": ["r²SCAN single point with band energies, 5 runs (17 atoms, 200 k-points): from 9 s (bands at 44 k-points) to 29 s (bands at 256 k-points) on 16 vCPUs (AMD EPYC), summing to 1.8 min.", "BoltzTraP2, band interpolation and Boltzmann transport, 3 runs (17 atoms, 7 bands): from 4 s (44 irreducible k-points) to 5 s (256 irreducible k-points) on 4 vCPUs (AMD EPYC), summing to 14 s.", "Together these used 30 vCPU-minutes."]}}